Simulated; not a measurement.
{"property": "nucleation of a metal on a surface: a small cluster, flat against heaped", "metal": "Ti", "atoms": 3, "substrate": "bare monoclinic HfO₂(-111)", "series": ["Ti clusters on bare monoclinic HfO₂(-111), by the number of atoms", "Clusters of 3 atoms on bare monoclinic HfO₂(-111), by the metal", "Clusters of 3 Ti atoms, by the substrate"], "slab": "The slab was cut from the bulk crystal, with 3 trilayers, of which the lowest is held. Its back is bare and relaxed. Its cell has 108 atoms.", "method": "Plane-wave PAW DFT, with a dipole correction, a 2×2 k-mesh and 0.03 eV of Gaussian smearing, from which the energies are extrapolated to none. r²SCAN+rVV10 (cutoff 570 eV) chose the structures. PBEsol (510 eV) and rev-vdW-DF2 (510 eV) relaxed those again wherever they give a value, with no wider search. All are on r²SCAN+rVV10's lattice. In the DFT code each final energy had a search for lower electronic states with collinear spins, which doesn't try every magnetic order. There is no spin–orbit, zero-point or thermal term, and no vibrations were calculated. The free atom is in each method's lowest state, which needn't be the real atom's.", "search": "The learned potentials PET-MAD-S v1.6.0 and PET-OMat-S v1.0.0 (with D3) and a third one relaxed 370 random, grown and altered starts, and any that split or came within 4.3 Å of its periodic image was dropped. r²SCAN+rVV10 at 450 eV on a 1×1 k-mesh shifted off Γ began to relax 20 of their low structures, and went on with 6, of which 4 had the full settings. A potential also chose some of the relaxations' steps, but every structure here ends on DFT's own forces (at most 0.06 eV/Å, or 0.08 in the other relaxed methods). In PBEsol the lone adatom is a lower one, at another site or spin than the one that is printed, from a separate search for its diffusion in the same cell. The clusters had no such search, so that is left out of the agreement on the binding's sign.", "definitions": "A cluster is heaped if an atom sits on top of others, or stands over 1.2 Å above one and clearly further from the slab, so an upright one counts. Any other is called flat, and can be tilted, puckered or even three-dimensional. Either may be a saddle. One under which a bond of the slab has parted counts apart, as reacted. Reactions, alloying and defects weren't searched for. But for their difference, the energies are of the lower of flat and heaped, and a positive binding is a gain.", "known_errors": "This method missed our own marks against measurements. In r²SCAN+rVV10, dimers' binding on metals had a median error of 47% (0.09 eV; always guessing the measured median gives 34%), too strong in 6 of 14, with the right sign in 10 of 11 changes over 0.1 eV. Lone atoms' binding, nearly all on metals, had a median error of 26% (0.53 eV; always guessing the measured median gives 15%), too strong in 21 of 26, with the right sign in 48 of 62 changes over 0.1 eV. Whether the flat cluster of six is the lower gave the observed wetting in 50 of 59 pairs, and wrongly said 'wets' in 9 and 'does not wet' in 0, while guessing that metals alone are wetted gets 50. No nitride, silica or passivated face was among these. A search of twice the effort from another seed, on 25 random pairs of this sort, ended over 0.1 eV lower for 8 of 129 structures and as much higher for 1 (by at most 1.2 eV, or 11% of that one's binding against free atoms). It found 6 forms that the first hadn't, and missed 3. With a denser mesh (and a metal one layer thicker) or a wider sheet, the binding per atom of 12 clusters of four against free atoms moved by at most 0.09 eV (2%). Heaped less flat moved by at most 0.11 eV (10% of its mean size), but for one case whose new search missed the lowest heap, by 2.0 eV.", "doubts": ["Some of these results are doubtful; see the notes after them."], "energies_eV": {"heaped less flat, for the whole cluster (positive if flat is lower)": {"r²SCAN+rVV10": 1.54, "PBEsol": 1.76, "rev-vdW-DF2": 1.6}, "binding per atom, against lone adatoms": {"r²SCAN+rVV10": 0.74, "PBEsol": 1.16, "rev-vdW-DF2": 1.09}, "binding of the last atom, against a lone adatom": {"r²SCAN+rVV10": 1.38, "PBEsol": 2.23, "rev-vdW-DF2": 2.12}, "energy per atom over the bulk metal": {"r²SCAN+rVV10": 1.35, "PBEsol": 1.49, "rev-vdW-DF2": 1.4}, "binding per atom, against free atoms": {"r²SCAN+rVV10": 3.52, "PBEsol": 4.34, "rev-vdW-DF2": 3.98}}, "agreement_on_the_sign": {"heaped less flat, for the whole cluster (positive if flat is lower)": "all 3 methods agree", "binding per atom, against lone adatoms": "all 2 methods agree"}, "reacted_over_the_lowest_intact_in_r²SCAN+rVV10_eV": 0.07, "structures_in_r²SCAN+rVV10": {"surface_cell_ang": [[11.87, 0.0], [-4.94, 11.03]], "flat": {"shape": "planar", "raised_atoms": 0, "distances_between_neighbours_ang": [2.52, 2.77, 3.0], "each_atom's_nearest_in_the_slab_ang": ["O 1.98", "O 2.07, O 2.12", "O 2.08, O 2.14"], "heights_over_the_clean_slab's_highest_atom_but_H_ang": [1.2, 0.86, 0.73], "largest_move_of_a_slab_atom_but_H_ang": 0.27, "bader_charge_e": 1.46, "atoms'_Hirshfeld_moments_muB": [1.0, -0.8, 1.7], "moment_of_the_cell_muB": 2.0, "highest_filled_and_lowest_empty_level_on_the_mesh_from_the_vacuum_eV": [-3.42, -2.5], "binding_within_the_cluster_lifted_off_and_frozen_eV": 3.28, "binding_of_that_frozen_cluster_to_the_slab_eV": 7.29, "distance_to_its_periodic_image_ang": 9.5, "atoms_from_its_middle_ang": ["Ti 1.37 -0.41 0.27", "Ti -0.98 -1.27 -0.07", "Ti -0.39 1.68 -0.20"], "nearest_slab_atoms_ang": ["O 2.46 -0.91 -1.31", "O -1.48 -0.97 -2.05", "O -0.54 3.65 -0.86", "O -1.17 -3.23 -0.86", "O -0.72 1.46 -2.30", "Hf 0.50 -0.32 -2.31", "Hf 0.67 3.04 -2.47", "Hf -2.85 -2.61 -1.93", "Hf -2.71 0.82 -1.99", "O -3.90 -0.79 -1.39", "Hf 3.51 1.19 -1.76", "O -3.26 2.94 -1.44"]}, "heaped": {"shape": "planar", "raised_atoms": 1, "distances_between_neighbours_ang": [2.57, 2.58, 2.71], "each_atom's_nearest_in_the_slab_ang": ["O 2.01, O 2.09", "O 1.94", "O 3.18, Hf 3.29"], "heights_over_the_clean_slab's_highest_atom_but_H_ang": [0.99, 1.1, 2.24], "largest_move_of_a_slab_atom_but_H_ang": 0.4, "bader_charge_e": 1.0, "atoms'_Hirshfeld_moments_muB": [1.5, -1.0, 1.9], "moment_of_the_cell_muB": 2.0, "highest_filled_and_lowest_empty_level_on_the_mesh_from_the_vacuum_eV": [-3.74, -2.67], "binding_within_the_cluster_lifted_off_and_frozen_eV": 3.39, "binding_of_that_frozen_cluster_to_the_slab_eV": 5.65, "distance_to_its_periodic_image_ang": 9.7, "atoms_from_its_middle_ang": ["Ti -1.29 -0.71 -0.45", "Ti 0.33 1.46 -0.34", "Ti 0.96 -0.75 0.79"], "nearest_slab_atoms_ang": ["O 0.68 1.50 -2.25", "O -3.02 -1.09 -1.40", "O -0.40 -2.10 -1.74", "O -1.07 -0.11 -3.39", "Hf -1.50 1.88 -2.72", "Hf -2.06 -2.05 -3.05", "Hf 0.98 -0.58 -2.49", "O 3.06 2.53 -1.41", "Hf 1.58 3.50 -2.37"]}, "reacted": {"shape": "planar", "distances_between_neighbours_ang": [2.4, 2.69], "each_atom's_nearest_in_the_slab_ang": ["O 1.87", "O 1.99, O 2.08", "O 1.88, O 2.04"], "heights_over_the_clean_slab's_highest_atom_but_H_ang": [1.17, 1.03, 0.88], "slab_bonds_parted": {"Hf–O": 1}, "largest_move_of_a_slab_atom_but_H_ang": 1.83, "bader_charge_e": 1.64, "atoms'_Hirshfeld_moments_muB": [1.0, 1.9, 1.2], "moment_of_the_cell_muB": 4.0, "highest_filled_and_lowest_empty_level_on_the_mesh_from_the_vacuum_eV": [-3.57, -2.89], "distance_to_its_periodic_image_ang": 8.2, "atoms_from_its_middle_ang": ["Ti -0.28 0.85 0.15", "Ti -1.80 -1.37 0.00", "Ti 2.08 0.52 -0.15"], "nearest_slab_atoms_ang": ["O -0.93 2.34 -0.78", "O 2.84 2.01 -1.01", "O -3.51 -1.67 -0.98", "O 2.67 -0.57 -1.76", "O -0.86 -2.71 -1.28", "Hf -1.95 1.33 -2.28", "Hf -2.53 -2.62 -2.63", "Hf 0.43 -1.18 -2.01", "Hf 0.99 2.82 -1.80", "Hf 3.78 1.10 -2.60", "O -1.49 -0.68 -2.98"]}}, "lone_adatom": {"binding_against_the_free_atom_eV": {"r²SCAN+rVV10": 2.79, "PBEsol": 3.18, "rev-vdW-DF2": 2.89}, "in_r²SCAN+rVV10": {"each_atom's_nearest_in_the_slab_ang": ["O 2.00, O 2.15"], "heights_over_the_clean_slab's_highest_atom_but_H_ang": [0.76], "largest_move_of_a_slab_atom_but_H_ang": 0.23, "bader_charge_e": 0.69, "atoms'_Hirshfeld_moments_muB": [2.7], "moment_of_the_cell_muB": 4.0, "highest_filled_and_lowest_empty_level_on_the_mesh_from_the_vacuum_eV": [-3.44, -2.42]}}, "free_atom's_unpaired_electrons": {"r²SCAN+rVV10": 4.0, "PBEsol": 4.0, "rev-vdW-DF2": 3.5, "HSE06+D3(BJ)": 2.0}, "bulk_metal_cohesive_energy_eV": {"r²SCAN+rVV10": 4.88, "PBEsol": 5.82, "rev-vdW-DF2": 5.38}, "clean_slab_in_r²SCAN+rVV10": {"band_edges_from_the_vacuum_on_a_2x2_mesh_through_Gamma_eV": [-6.84, -2.35]}, "other_runs": "Those of the lone adatom, the clean slab and the other references are in this pair's record of two atoms, and each smaller cluster's in its own.", "notes_on_the_results": {"doubts": ["With 1 and 2 Ti a reacted structure lies lower in r²SCAN+rVV10, so the intact ones that the energies use are only metastable."]}, "run_times": ["relaxations with a learned potential, and not DFT, 4 runs (111 atoms): 1 to 19 s each on one shared H100.", "search for a cluster's structures on the learned potential PET-MAD-S v1.6.0 (111 atoms): 746 s on 8 vCPUs (AMD EPYC).", "search for a cluster's structures on the learned potential PET-OMat-S v1.0.0 (111 atoms): 462 s on 8 vCPUs (AMD EPYC).", "r²SCAN+rVV10 points of a first look at a cluster, in the DFT code, 12 runs (111 atoms): 291 to 812 s each on 8 vCPUs (AMD EPYC, Intel Xeon).", "r²SCAN+rVV10 points of a first look at a cluster (first steps chosen on PET-MAD-S v1.6.0, corrected to them), in the DFT code, 5 runs (111 atoms): 249 to 1,068 s each on 8 vCPUs (AMD EPYC, Intel Xeon).", "r²SCAN+rVV10 points of a first look at a cluster (first steps chosen on PET-OMat-S v1.0.0, corrected to them), in the DFT code, 3 runs (111 atoms): 340 to 404 s each on 8 vCPUs (AMD EPYC).", "r²SCAN+rVV10 points that relax a cluster (first steps chosen on PET-MAD-S v1.6.0, corrected to them), in the DFT code, 2 runs (111 atoms): 424 to 513 s each on 8 vCPUs (AMD EPYC, Intel Xeon).", "r²SCAN+rVV10 points that relax a cluster, in the DFT code, 2 runs (111 atoms): 483 to 1,098 s each on 8 vCPUs (AMD EPYC, Intel Xeon).", "r²SCAN+rVV10 points that relax a cluster (first steps chosen on PET-OMat-S v1.0.0, corrected to them), in the DFT code, 2 runs (111 atoms): 316 to 2,544 s each on 8 vCPUs (AMD EPYC).", "r²SCAN+rVV10 points that relax a cluster, with the search for lower states (first steps chosen on PET-OMat-S v1.0.0, corrected to them), in the DFT code, 2 runs (111 atoms): 4,752 to 7,718 s each on 16 vCPUs (Intel Xeon).", "r²SCAN+rVV10 points that relax a cluster, with the search for lower states (first steps chosen on PET-MAD-S v1.6.0, corrected to them), in the DFT code (111 atoms): 9,229 s on 16 vCPUs (Intel Xeon).", "r²SCAN+rVV10 points that relax a cluster, with the search for lower states, in the DFT code (111 atoms): 7,540 s on 16 vCPUs (Intel Xeon).", "PBEsol points that relax a cluster, with the search for lower states (first steps chosen on PET-OMat-S v1.0.0, corrected to them), in the DFT code (111 atoms): 636 s on 16 vCPUs (AMD EPYC).", "rev-vdW-DF2 points that relax a cluster, with the search for lower states (first steps chosen on PET-OMat-S v1.0.0, corrected to them), in the DFT code (111 atoms): 813 s on 16 vCPUs (AMD EPYC).", "r²SCAN+rVV10 single points of a cluster lifted off its slab, with the search for lower states, in the DFT code, 2 runs (3 atoms): 257 to 1,418 s each on 8 vCPUs (AMD EPYC, Intel Xeon).", "PBEsol points that relax a cluster, with the search for lower states, in the DFT code (111 atoms): 4,742 s on 16 vCPUs (Intel Xeon).", "rev-vdW-DF2 points that relax a cluster, with the search for lower states, in the DFT code (111 atoms): 1,925 s on 16 vCPUs (AMD EPYC)."]}